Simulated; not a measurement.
{"series": "Vacancies, alone or with a guest, diffusing along the metastable form of the Σ5 (310)[001] symmetric tilt boundary of CuAl2 (θ phase)", "what_changes": "the moving element", "about": "These values are gathered from the members' own records, and the series may have further members that aren't given here. A pair of members is compared in the methods that have both. The methods disagree on it if two put it in opposite orders, each by more than any stated margin, and it's otherwise too close to tell if one is within that margin. Signs are counted likewise. A percentage is null where the mean size is within the margin. Agreement between methods doesn't show that they're right.", "quantities": [{"quantity": "migration barrier in the easiest direction, in eV", "methods_and_checks": ["r²SCAN forms and saddles in the DFT code, from a learned potential's search, with the other methods as single points on those structures, scaled to their own lattices. They're at 0 K, with one defect in a small periodic cell. Each migration barrier counts from the lowest state in its own cell, so a boundary that binds the mover can have a higher one than the crystal and still carry more. A migration barrier leaves out the cost of forming the defect. Antisites weren't sought beside a guest, while one of the host's own defects stands for any small group that was found with that atom less or more. Too few measurements could be compared to pass or fail our migration barriers in conducting compounds. The mean error of r²SCAN was 1.56 eV for 3 loosely measured activation energies of guests in films of TiN (205% of their size, with all of ours too high). Such measurements disagree widely, and a film may have open gaps between its grains."], "members": [{"member": "the Al vacancy", "note": "For the Al vacancy, at the boundary: the host can rebuild around it into a structure that is 0.39 eV lower in r²SCAN, at the relaxations' settings. That was set aside, so its forms here are only metastable, and a route through rebuilt ones might have a lower top.", "r²SCAN": 0.62, "PBEsol": 0.49, "RPBE": 0.48}, {"member": "the Cu vacancy", "note": "For the Cu vacancy, at the boundary: at its highest point along [001] the two sides have sheared by 0.9 Å, which one defect couldn't do to a wide boundary, so that barrier may depend on the cell's width. For the Cu vacancy, at the boundary: the host can rebuild around it into a structure that is 0.45 eV lower in r²SCAN, at the relaxations' settings. That was set aside, so its forms here are only metastable, and a route through rebuilt ones might have a lower top.", "r²SCAN": 0.7, "PBEsol": 0.41, "RPBE": 0.49}], "agreement": {"margin": 0.05, "all methods": {"on_each_member's_sign": {"agree": 2, "disagree": 0}, "on_each_pair's_order": {"agree": 0, "disagree": 1}}, "PBEsol against r²SCAN": {"on_each_member's_sign": {"agree": 2, "disagree": 0}, "on_each_pair's_order": {"agree": 0, "disagree": 1}, "mean_difference": -0.21, "mean_absolute_difference_as_percent_of_the_mean_size": 31.8, "mean_absolute_difference_in_changes_between_members_as_percent_of_their_mean_size": 200.0}, "RPBE against r²SCAN": {"on_each_member's_sign": {"agree": 2, "disagree": 0}, "on_each_pair's_order": {"agree": 0, "disagree": 0, "too_close_to_tell": 1}, "mean_difference": -0.175, "mean_absolute_difference_as_percent_of_the_mean_size": 26.5, "mean_absolute_difference_in_changes_between_members_as_percent_of_their_mean_size": 87.5}}}, {"quantity": "segregation energy of the lowest state, in eV (negative where it's bound)", "methods_and_checks": ["r²SCAN forms and saddles in the DFT code, from a learned potential's search, with the other methods as single points on those structures, scaled to their own lattices. They're at 0 K, with one defect in a small periodic cell. Each migration barrier counts from the lowest state in its own cell, so a boundary that binds the mover can have a higher one than the crystal and still carry more. A migration barrier leaves out the cost of forming the defect. Antisites weren't sought beside a guest, while one of the host's own defects stands for any small group that was found with that atom less or more. Too few measurements could be compared to pass or fail our migration barriers in conducting compounds. The mean error of r²SCAN was 1.56 eV for 3 loosely measured activation energies of guests in films of TiN (205% of their size, with all of ours too high). Such measurements disagree widely, and a film may have open gaps between its grains. "], "members": [{"member": "the Al vacancy", "note": "For the Al vacancy, at the boundary: the host can rebuild around it into a structure that is 0.39 eV lower in r²SCAN, at the relaxations' settings. That was set aside, so its forms here are only metastable, and a route through rebuilt ones might have a lower top.", "r²SCAN": -0.94, "PBEsol": -1.09, "RPBE": -0.93}, {"member": "the Cu vacancy", "note": "For the Cu vacancy, at the boundary: at its highest point along [001] the two sides have sheared by 0.9 Å, which one defect couldn't do to a wide boundary, so that barrier may depend on the cell's width. For the Cu vacancy, at the boundary: the host can rebuild around it into a structure that is 0.45 eV lower in r²SCAN, at the relaxations' settings. That was set aside, so its forms here are only metastable, and a route through rebuilt ones might have a lower top.", "r²SCAN": -0.38, "PBEsol": -0.35, "RPBE": -0.36}], "agreement": {"margin": 0.05, "all methods": {"on_each_member's_sign": {"agree": 2, "disagree": 0}, "on_each_pair's_order": {"agree": 1, "disagree": 0}}, "PBEsol against r²SCAN": {"on_each_member's_sign": {"agree": 2, "disagree": 0}, "on_each_pair's_order": {"agree": 1, "disagree": 0}, "mean_difference": -0.06, "mean_absolute_difference_as_percent_of_the_mean_size": 13.6, "mean_absolute_difference_in_changes_between_members_as_percent_of_their_mean_size": 32.1}, "RPBE against r²SCAN": {"on_each_member's_sign": {"agree": 2, "disagree": 0}, "on_each_pair's_order": {"agree": 1, "disagree": 0}, "mean_difference": 0.015, "mean_absolute_difference_as_percent_of_the_mean_size": 2.3, "mean_absolute_difference_in_changes_between_members_as_percent_of_their_mean_size": 1.8}}}, {"quantity": "migration barrier in the easiest direction less the perfect crystal's, in eV", "methods_and_checks": ["r²SCAN forms and saddles in the DFT code, from a learned potential's search, with the other methods as single points on those structures, scaled to their own lattices. They're at 0 K, with one defect in a small periodic cell. Each migration barrier counts from the lowest state in its own cell, so a boundary that binds the mover can have a higher one than the crystal and still carry more. A migration barrier leaves out the cost of forming the defect. Antisites weren't sought beside a guest, while one of the host's own defects stands for any small group that was found with that atom less or more. Too few measurements could be compared to pass or fail our migration barriers in conducting compounds. The mean error of r²SCAN was 1.56 eV for 3 loosely measured activation energies of guests in films of TiN (205% of their size, with all of ours too high). Such measurements disagree widely, and a film may have open gaps between its grains."], "members": [{"member": "the Al vacancy", "note": "For the Al vacancy, at the boundary: the host can rebuild around it into a structure that is 0.39 eV lower in r²SCAN, at the relaxations' settings. That was set aside, so its forms here are only metastable, and a route through rebuilt ones might have a lower top.", "r²SCAN": 0.07, "PBEsol": -0.03, "RPBE": -0.04}, {"member": "the Cu vacancy", "note": "For the Cu vacancy, at the boundary: at its highest point along [001] the two sides have sheared by 0.9 Å, which one defect couldn't do to a wide boundary, so that barrier may depend on the cell's width. For the Cu vacancy, at the boundary: the host can rebuild around it into a structure that is 0.45 eV lower in r²SCAN, at the relaxations' settings. That was set aside, so its forms here are only metastable, and a route through rebuilt ones might have a lower top.", "r²SCAN": -0.14, "PBEsol": -0.37, "RPBE": -0.17}], "agreement": {"margin": 0.05, "all methods": {"on_each_member's_sign": {"agree": 1, "disagree": 0, "too_close_to_tell": 1}, "on_each_pair's_order": {"agree": 1, "disagree": 0}}, "PBEsol against r²SCAN": {"on_each_member's_sign": {"agree": 1, "disagree": 0, "too_close_to_tell": 1}, "on_each_pair's_order": {"agree": 1, "disagree": 0}, "mean_difference": -0.165, "mean_absolute_difference_as_percent_of_the_mean_size": 157.1, "mean_absolute_difference_in_changes_between_members_as_percent_of_their_mean_size": 61.9}, "RPBE against r²SCAN": {"on_each_member's_sign": {"agree": 1, "disagree": 0, "too_close_to_tell": 1}, "on_each_pair's_order": {"agree": 1, "disagree": 0}, "mean_difference": -0.07, "mean_absolute_difference_as_percent_of_the_mean_size": 66.7, "mean_absolute_difference_in_changes_between_members_as_percent_of_their_mean_size": 38.1}}}, {"quantity": "activation energy of that mover's dilute flux in the easiest direction less the perfect crystal's, in eV (with the segregation energy counted)", "methods_and_checks": ["r²SCAN forms and saddles in the DFT code, from a learned potential's search, with the other methods as single points on those structures, scaled to their own lattices. They're at 0 K, with one defect in a small periodic cell. Each migration barrier counts from the lowest state in its own cell, so a boundary that binds the mover can have a higher one than the crystal and still carry more. A migration barrier leaves out the cost of forming the defect. Antisites weren't sought beside a guest, while one of the host's own defects stands for any small group that was found with that atom less or more. Too few measurements could be compared to pass or fail our migration barriers in conducting compounds. The mean error of r²SCAN was 1.56 eV for 3 loosely measured activation energies of guests in films of TiN (205% of their size, with all of ours too high). Such measurements disagree widely, and a film may have open gaps between its grains. "], "members": [{"member": "the Al vacancy", "note": "For the Al vacancy, at the boundary: the host can rebuild around it into a structure that is 0.39 eV lower in r²SCAN, at the relaxations' settings. That was set aside, so its forms here are only metastable, and a route through rebuilt ones might have a lower top.", "r²SCAN": -0.87, "PBEsol": -1.12, "RPBE": -0.97}, {"member": "the Cu vacancy", "note": "For the Cu vacancy, at the boundary: at its highest point along [001] the two sides have sheared by 0.9 Å, which one defect couldn't do to a wide boundary, so that barrier may depend on the cell's width. For the Cu vacancy, at the boundary: the host can rebuild around it into a structure that is 0.45 eV lower in r²SCAN, at the relaxations' settings. That was set aside, so its forms here are only metastable, and a route through rebuilt ones might have a lower top.", "r²SCAN": -0.51, "PBEsol": -0.73, "RPBE": -0.53}], "agreement": {"margin": 0.05, "all methods": {"on_each_member's_sign": {"agree": 2, "disagree": 0}, "on_each_pair's_order": {"agree": 1, "disagree": 0}}, "PBEsol against r²SCAN": {"on_each_member's_sign": {"agree": 2, "disagree": 0}, "on_each_pair's_order": {"agree": 1, "disagree": 0}, "mean_difference": -0.235, "mean_absolute_difference_as_percent_of_the_mean_size": 34.1, "mean_absolute_difference_in_changes_between_members_as_percent_of_their_mean_size": 8.3}, "RPBE against r²SCAN": {"on_each_member's_sign": {"agree": 2, "disagree": 0}, "on_each_pair's_order": {"agree": 1, "disagree": 0}, "mean_difference": -0.06, "mean_absolute_difference_as_percent_of_the_mean_size": 8.7, "mean_absolute_difference_in_changes_between_members_as_percent_of_their_mean_size": 22.2}}}]}